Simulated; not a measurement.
{"property": "migration barrier, by several methods", "host": "Si", "host_structure": "diamond-cubic", "defect": "interstitial As", "charge": -1, "unpaired_electrons": 0, "definition": "The highest point of the lowest path that was found on which the guest can travel without end in at least one direction, counted from the defect's lowest form (a form is a relaxed local minimum), at a fixed charge and spin. As for diffusion in equilibrium, the path needn't pass through that form, though a guest that starts there has to get out of it first. The guest may take a host atom's site while that atom stays beside it (within 3.3 Å for the lowest form, unless the path has a lower one, and about 4.7 Å on the way, or 0.3 Å more in the larger cell). It leaves out the energy to form the defect, and any trapping at others. That path is r²SCAN's, for travel in all three dimensions. A rough first look in r²SCAN tried the charges +3, +1, 0 and −1. This one was taken as the lowest of those over part of the gap. It needn't be the stable one at a given Fermi level.", "in_every_method": "The structures are r²SCAN's, in fixed supercells on the host's r²SCAN lattice, and the other methods' values are at those. A method shares the doubts of those that it builds on. There is no zero-point, thermal or spin–orbit term, and the two functionals have no added dispersion term. The values are for supercells with no spin polarisation, and a state with opposite moments on two parts of the defect can be lower. A charged cell has a uniform background, and no correction, which would nearly cancel in a barrier.", "check_against_measurements": "The measured barriers were of guests and vacancies, mostly in silicon, all under 2.1 eV, and none of a halogen. RPA+ and CCSD(T) came no nearer than r²SCAN. The search can miss a lower form or path, which no later method would mend, and a measured barrier can include trapping or be along a harder direction.", "methods": [{"method": "r²SCAN", "program": "dft", "how": "Plane-wave PAW DFT, on the host's r²SCAN lattice, with the supercell fixed and all atoms free. Forms were relaxed from many starts and joined by climbing-image elastic bands, in r²SCAN at 420 eV, in 64 sites with 2×2×2 k-points. The search then went on from its low forms and hops in 216 sites with one mean-value k-point. In all it took 64 relaxations and 43 bands in r²SCAN. r²SCAN's barrier is from single points on the deciding structures, at 520 eV with 2×2×2 k-points. Those runs were made earlier, and aren't among the times below.", "known_error": "It missed 20 measured barriers in covalent semiconductors by 0.11 eV on average (at worst 0.75 too low).", "barrier_eV": 0.61}, {"method": "HSE06", "program": "dft", "how": "r²SCAN's value, plus the change from r²SCAN to HSE06 in self-consistent single points, in 64 sites at 520 eV with 2×2×2 k-points.", "known_error": "It missed 20 measured barriers in covalent semiconductors by 0.14 eV on average (at worst 0.76 too low).", "barrier_eV": 0.66}, {"method": "RPA+ on r²SCAN's orbitals", "program": "dft", "how": "r²SCAN's value, plus the change from r²SCAN to exact exchange with random-phase correlation and a local short-range correction, evaluated once on r²SCAN's orbitals. That is for the whole cell of 64 sites at 500 eV, without the cores' correlation, at the one k-point (½, ½, 0).", "known_error": "It missed 19 measured barriers in covalent semiconductors by 0.11 eV on average (at worst 0.78 too low). Another k-point moved its change by up to 0.24 eV in a test with a small gap, and by 0.03 or less in four others.", "doubts": ["Some of these results are doubtful; see the notes after them."], "barrier_eV": 0.57, "each_run_with_its_scf": ["5.9 minutes on 32 vCPUs, with 14 GiB", "6.2 minutes on 32 vCPUs, with 14 GiB"], "notes_on_the_results": {"doubts": ["r²SCAN's gap at that k-point is only 0.25 eV in one structure, and the RPA is unsure at small gaps."]}}, {"method": "RPA+ on HSE06's orbitals", "program": "dft", "how": "HSE06's value, plus the change from HSE06 to exact exchange with random-phase correlation and a local short-range correction, evaluated once on HSE06's orbitals. That is for the whole cell of 64 sites at 500 eV, without the cores' correlation, at the one k-point (½, ½, 0).", "known_error": "It missed 20 measured barriers in covalent semiconductors by 0.11 eV on average (at worst 0.77 too low). Other k-points moved its change by up to 0.05 eV in five hops in Si and Ge.", "doubts": ["Some of these results are doubtful; see the notes after them."], "barrier_eV": 0.62, "each_run_with_its_scf": ["7.7 minutes on 32 vCPUs, with 18 GiB", "6.8 minutes on 32 vCPUs, with 18 GiB"], "notes_on_the_results": {"doubts": ["HSE06's gap at that k-point is only 0.49 eV in one structure, and the RPA is unsure at small gaps.", "The program warned of gap_may_close, as given below."]}}, {"method": "CCSD(T) embedded in RPA+", "program": "dft", "how": "The value in RPA+ on HSE06's orbitals, plus the change when coupled cluster with singles, doubles and perturbative triples replaces it for 64 electrons on and around 1 As and 8 Si, in the same cell and at the same k-point. It keeps about 8 to 11 virtual natural orbitals for each occupied one, with an MP2 correction for more. The rest of the crystal stays in RPA+.", "known_error": "It missed 20 measured barriers in covalent semiconductors by 0.11 eV on average (at worst 0.73 too low). A larger region or more virtual orbitals moved it by up to 0.03 eV in five simple closed-shell hops.", "doubts": ["Some of these results are doubtful; see the notes after them."], "barrier_eV": 0.61, "each_run_with_its_scf_and_rpa": ["29.6 minutes on 32 vCPUs, with 41 GiB", "35.0 minutes on 32 vCPUs, with 42 GiB"], "notes_on_the_results": {"doubts": ["The program warned of gap_may_close, as given below."]}}], "warnings_in_those_runs": {"gap_may_close": "In an SCF for embedding: The band gap may be spurious or overestimated because this calculation uses exact exchange with too few k-points.", "correlation_precision": "With these settings, the correlated method runs partly below double precision."}, "structures": {"about": "r²SCAN's places in the smaller cell, in Å, of the atoms near the change, at the minimum and then at the saddle, where like atoms are paired by nearness. The saddle needn't lie beside the minimum, so the arrows needn't show a single hop, and an atom's periodic image may be nearer to the guest than the place that is shown. A star marks CCSD(T)'s region.", "unit_cell_ang": [[5.444, 0.0, 0.0], [0.0, 5.444, 0.0], [0.0, 0.0, 5.444]], "supercell_ang": [[0.0, -10.888, 0.0], [-10.888, 0.0, 0.0], [0.0, 0.0, -10.888]], "atoms": ["As* 0.00 0.00 0.00 → 0.38 0.43 0.12", "Si* 0.19 1.97 1.09 → -0.16 2.53 0.66", "Si* -1.60 2.95 2.11 → -1.70 3.05 2.20", "Si* 1.26 3.02 -0.65 → 1.35 3.25 -0.85", "Si* -1.98 -0.20 -1.06 → -1.69 -0.12 -0.79", "Si* 1.32 0.22 2.22 → 1.28 -0.11 2.18", "Si* -0.25 -1.34 -2.21 → -0.21 -1.33 -2.14", "Si* 2.53 -1.19 0.71 → 2.64 -1.33 0.71", "Si* 1.17 -2.55 -0.70 → 1.20 -2.59 -0.70", "Si 2.48 1.50 -1.99 → 2.50 1.53 -2.00", "Si -0.18 4.26 3.41 → -0.19 4.29 3.44", "Si -2.91 4.26 0.67 → -2.94 4.29 0.69"]}, "run_times": ["r²SCAN single point, in the DFT code, 2 runs (65 atoms): 14 to 16 s each on 16 vCPUs (AMD EPYC).", "HSE06 single point, in the DFT code, 2 runs (65 atoms): 68 to 72 s each on 16 vCPUs (AMD EPYC).", "RPA+ single point on r²SCAN's orbitals, in the DFT code, 2 runs (65 atoms): 355 to 372 s each on 32 vCPUs (AMD EPYC).", "RPA+ single point on HSE06's orbitals, in the DFT code, 2 runs (65 atoms): 407 to 461 s each on 32 vCPUs (AMD EPYC).", "CCSD(T) within RPA+ single point on HSE06's orbitals, in the DFT code, 2 runs (65 atoms): 1,778 to 2,101 s each on 32 vCPUs (AMD EPYC)."]}